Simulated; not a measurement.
{"formula": "SrYCuS3", "space_group": "Pnma", "property": "lattice thermal conductivity", "of": {"temperature_K": 300}, "method": {"name": "the phonons' Boltzmann equation with three-phonon, four-phonon and isotope scattering, and wave-like tunnelling between branches, on forces from r²SCAN", "program": "The DFT code, phono3py 4.13 and FourPhonon 1.3, with our own scripts for the force constants", "known_error": "In our test of r²SCAN near 300 K on 44 crystals that are bonded in three dimensions, it lay typically 13% above single crystals' measured values and 50% above polycrystals', and one in ten was off by a factor of 2."}, "notes": ["The crystal is taken as perfectly ordered, and any mixing of its elements on one kind of site, as in a solid solution, would usually lower the conductivity, and greatly if their masses differ widely.", "The conductivity is a mean over directions, for the perfect lattice as it is at 0 K, whether or not that survives to this temperature.", "The force constants were fitted to the forces in 58 randomly displaced supercells, with Born charges found by perturbation theory with r²SCAN.", "The strongest bonds set the cubic forces' share, which says little of a loosely held atom.", "The carriers' medians are weighted by the heat that each mode carries, and that of the free path needn't be the product of the other two. These medians follow whichever modes still carry the heat, so more scattering can raise them.", "The carriers' speed along a direction is only its part that way, and the figures that name no direction are of the mean.", "Branches are counted from the lowest at each wavevector.", "The phonons' mesh has 325 wavevectors, and a listed mode's share of the heat is that of all its equivalent wavevectors together. The modes nearest Γ also stand for the longer waves that the mesh misses, so their shares, and those of the lowest frequencies, depend on the mesh.", "Tunnelling between branches is in the conductivity, and is left out of the shares of the heat and of the medians.", "An element's sites are numbered in the order in which the structure lists them.", "Wavevectors q are in the reciprocal axes of the conventional cell.", "The remaining notes are on the crystal's structure and ground state.", "r²SCAN puts Cu's and Ag's filled d levels too high, so such a compound's gap is typically 0.6 to 1.1 eV too narrow, and can close."], "structure": {"cell": {"a": 10.267, "b": 3.932, "c": 12.987}, "sites": [["Sr", "4c", 0.2247, 0.25, 0.0018], ["Y", "4c", 0.4832, 0.25, 0.7584], ["Cu", "4c", 0.2659, 0.25, 0.2767], ["S", "4c", 0.0921, 0.25, 0.3903], ["S", "4c", 0.237, 0.25, 0.6741], ["S", "4c", 0.4495, 0.25, 0.3812]], "relaxed_in": "r²SCAN", "starting_structure": "a guess, made by putting other elements into another crystal's structure, and relaxing or resizing it with learned potentials"}, "values": {"conductivity_W_per_m_K": 2.4, "conductivity_by_axis_W_per_m_K": {"a": 1.8, "b": 3.9, "c": 1.7}, "isotopically_pure_conductivity_W_per_m_K": 2.5, "conductivity_in_100_nm_grains_W_per_m_K": 1.9, "conductivity_by_axis_within_one_100_nm_grain_W_per_m_K": {"a": 1.4, "b": 3.1, "c": 1.1}, "frequency_below_which_heat_is_carried_in_100_nm_grains_cm-1": {"50%": 67, "90%": 151}, "percent_of_heat_by_the_lowest_three_branches_in_100_nm_grains": 36, "lattice_thermal_diffusivity_mm2_per_s": 1.4, "isochoric_heat_capacity_MJ_per_m3_K": 1.76, "heat_carriers": {"median_free_path_nm": 19, "median_speed_km_per_s": 2.3, "median_lifetime_ps": 8.9, "percent_of_heat_capacity_that_carries_half_the_heat": 1.3}, "heat_carriers_along_the_best_direction": {"median_speed_km_per_s": 1.9, "median_lifetime_ps": 7.7, "percent_of_heat_capacity_that_carries_half_the_heat": 1.4}, "heat_carriers_along_the_worst_direction": {"median_speed_km_per_s": 2.0, "median_lifetime_ps": 13, "percent_of_heat_capacity_that_carries_half_the_heat": 0.18}, "frequency_below_which_heat_is_carried_cm-1": {"50%": 54, "90%": 136}, "percent_of_heat_by_frequency_cm-1": {"0 to 20": 5, "20 to 40": 29, "40 to 60": 21, "60 to 80": 17, "80 to 100": 10, "100 to 120": 4, "120 to 140": 4, "140 to 160": 4, "160 to 180": 2, "over 180": 3}, "percent_of_heat_by_branch": {"1": 14, "2": 15, "3": 17, "4": 10, "5": 6, "6": 4, "7 to 72": 35}, "modes_that_carry_the_most_heat": [{"branch": 3, "at": "q = (0, 0, 1/5)", "equivalent_wavevectors": 2, "frequency_cm-1": 23, "speed_km_per_s": 4.4, "lifetime_ps": 91, "percent_of_heat": 5.6}, {"branch": 3, "at": "q = (0, 1/13, 0)", "equivalent_wavevectors": 2, "frequency_cm-1": 37, "speed_km_per_s": 5.4, "lifetime_ps": 31, "percent_of_heat": 4.0}, {"branch": 4, "at": "q = (0, 1/13, 1/5)", "equivalent_wavevectors": 4, "frequency_cm-1": 44, "speed_km_per_s": 5.0, "lifetime_ps": 13, "percent_of_heat": 2.3}, {"branch": 2, "at": "q = (0, 1/13, 1/5)", "equivalent_wavevectors": 4, "frequency_cm-1": 24, "speed_km_per_s": 2.8, "lifetime_ps": 40, "percent_of_heat": 2.2}, {"branch": 4, "at": "q = (1/5, 1/13, 1/5)", "equivalent_wavevectors": 8, "frequency_cm-1": 52, "speed_km_per_s": 3.8, "lifetime_ps": 10.0, "percent_of_heat": 1.8}, {"branch": 3, "at": "q = (1/5, 0, 0)", "equivalent_wavevectors": 2, "frequency_cm-1": 31, "speed_km_per_s": 3.9, "lifetime_ps": 23, "percent_of_heat": 1.6}, {"branch": 2, "at": "q = (1/5, 0, 0)", "equivalent_wavevectors": 2, "frequency_cm-1": 19, "speed_km_per_s": 2.9, "lifetime_ps": 42, "percent_of_heat": 1.5}, {"branch": 1, "at": "q = (0, 1/13, 0)", "equivalent_wavevectors": 2, "frequency_cm-1": 19, "speed_km_per_s": 2.9, "lifetime_ps": 41, "percent_of_heat": 1.5}], "heat_capacity_weighted_anharmonic_linewidth_percent_of_frequency": 1.9, "cubic_forces_at_classical_thermal_displacements_percent_of_harmonic": 20, "four_phonon_percent_of_heat_carrying_phonons_scattering": 11, "tunnelling_percent_of_conductivity": 8}, "ground_state": {"method": "r²SCAN", "program": "dft", "energy_above_hull_meV_per_atom": 0, "magnetic_order": "none"}, "notes_on_the_results": {"notes": ["The conductivity would be 13% higher without four-phonon scattering, and 1% lower in the relaxation-time approximation.", "Our own correction for the longest sound waves, which phono3py's mesh samples poorly, gives 11% of the conductivity.", "The grains' walls are taken to scatter every phonon. The conductivity in grains includes 0.19 W/(m K) of tunnelling, which was calculated again with the walls' scattering added to the modes' widths. The values by axis within one grain include tunnelling.", "Tunnelling isn't calculated again for the mean values without four-phonon scattering and with one isotope of each element, but is held at 0.19 W/(m K).", "By the fitted force constants, the lowest optical mode at Γ is 36 cm⁻¹, moving the atoms mostly along a, with 30% of its kinetic energy on Sr, 28% on Y, 26% on S (12% on S1) and 16% on Cu; and the lowest mode of the waves that double the cell, at q = (0, 0, 1/2), is 26 cm⁻¹, moving the atoms mostly along a, with 28% of its kinetic energy on S (11% on S1), 27% on Y, 27% on Sr and 18% on Cu. Under 40 cm⁻¹ the fit can be off by tens of cm⁻¹, and can hide a weak instability. A mode can be low because its atoms are heavy, so these shares needn't show which atom is held most loosely.", "A separate calculation of its harmonic spectrum, by frozen waves, found no imaginary mode at its own wavevectors."]}, "run_times": {"this_property": ["Drawing of randomly displaced supercells: 2 s on 4 vCPUs (AMD EPYC).", "r²SCAN single point, 62 runs: from 8 s (72 atoms, 5 k-points) to 2.7 min (120 atoms, 12 k-points) on 16 vCPUs, summing to 45 min.", "r²SCAN DFPT permittivity and Born charges with their ground state (24 atoms, 40 k-points, further k-points of its own for the field's response): 94 s on 16 vCPUs (Intel Xeon).", "phono3py and FourPhonon, phonon Boltzmann transport with three-phonon scattering and randomly sampled four-phonon processes, after a fit of force constants to given forces (24 atoms, 325 three-phonon q-points): 5.5 min on 16 vCPUs (AMD EPYC).", "Together these used 14 vCPU-hours."]}}